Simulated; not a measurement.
{"film": "amorphous In–Ga oxide (In:Ga = 1:2)", "defect": "one H in an oxygen vacancy", "series": "Single H atoms in oxygen vacancies in amorphous In–Ga oxide (In:Ga = 1:2), from site to site", "method": "Plane-wave PAW DFT in our DFT code, at the one k-point (¼, ¼, ¼) and at the film's own fixed lattice. r²SCAN found the structures, with the middle of a smooth cutoff at 330 eV in the searches and then at 540 eV. HSE06, DD-PBE0 and HISS are single points at those structures, at 510 eV. DD-PBE0 has 1/ε∞ = 0.284 of exact exchange, by the film's calculated ε∞, and HISS is a double range-separated hybrid. An even number of electrons was relaxed without spin, and then tested for a lower magnetic state in r²SCAN, but in the hybrids only at saddles with a narrow gap. \"HSE06, relaxed\" is no single point, but has each structure converged again in HSE06. At each charge DFT relaxed starting structures about the site, and for a full shell that stayed there a learned potential proposed more. The lowest form at the site was taken, which needn't be the lowest in the cell. Where hops were searched, it then settled, step by step, into any lower minimum that it reaches with its electrons kept, either over less than 0.2 eV or, if that minimum is no hop away, by a way no higher than its lowest hop. Values are for the settled form unless they say otherwise. Only forms with the H on metal were searched, and a hydroxyl beside trapped electrons may lie lower. Further electrons count as the defect's if a metal within 4.2 Å of the H has a good share of them, so their trap may be a new bond beside it. Some starts at −1 moved metals or an O by 1 to 3 Å to make room for one, and how fast such a form arises is unknown. The learned potential followed up only the first round of those starts, and only where that gave a new or lower form. A hop moves an O or H by over 1.5 Å to another site, or changes what an H is bonded to. It keeps any trapped electrons at every minimum and saddle on its way, and in r²SCAN has a barrier back of at least 0.15 eV. Its barrier is r²SCAN's highest saddle over the start, with no zero-point energy or correction for images. Where it has several, those within 0.1 eV of that one were tested too, and some lower ones, as where its prefactor is large. Its rate adds the waiting time over any of them that lengthens the wait by a quarter or more in some method. An untested one may still be the slowest. A rate is along that one way, and counts no time in any minimum but the start. A hop's end may fall further. A single hop may be undone, so these aren't the activation energies of diffusion. Climbing-image nudged elastic bands (NEBs) ran towards the likeliest neighbouring minima. A saddle was sought at each hump, and any that converged was relaxed down both sides, until saddles, or NEBs with no hump, joined the two ends, or a few rounds had run. The lowest hops found are given, with each sort of end in turn. Rates are from harmonic transition-state theory with quantum modes and no thermal expansion, times Skodje and Truhlar's tunnelling factor for a parabolic barrier. A prefactor is one saddle's rate divided by exp(−barrier/kT), so it includes the zero-point energy, which the barrier leaves out. Every method's rate has r²SCAN's prefactor, in which any other mode within 15 cm⁻¹ of zero counts as 15. The modes are the whole cell's, at the lower cutoff. Structures and charges are r²SCAN's. In, Ga and Zn count as bonded to O within 2.65, 2.35 and 2.5 Å, and to H within 2.45, 2.2 and 2.25. A bond to O is broken or made if it passes that by 0.15 Å on both sides. Coordinates are in Å from the O, the vacant site, the H or the middle of two H.", "film's_making": "The film is modelled by 8 cubic, periodic and stoichiometric cells of 180 atoms, with no surface and no hydrogen of their own. A learned potential cooled each from a melt, at 10 K/ps from 1,900 to 700 K, at no pressure. r²SCAN relaxed the cells to zero pressure, though a cube keeps a shear stress of about 1 GPa, and aged them: it put a vacancy (neutral, and +2) or a proton at each O, or a hydride beside each metal atom, relaxed, undid that and relaxed again, and kept any form that was over 0.04 eV lower with no O–O or metal–metal bond. A wider search can still find lower ones. A sputtered or ALD film isn't made so, and its structure may differ.", "known_errors": "At 34 sites r²SCAN's search was repeated with twice the effort and another seed. Of their 50 lowest barriers, 37 stayed within 0.05 eV. The rest moved by a median of 24%, and three several-fold, mostly as the defect began in another form. At the full cutoff and with opposite finite differences, 12 hops' r²SCAN prefactors moved by 0.08 of a decade (root mean square; 20%), but the harmonic approximation itself wasn't tested. Converged again in cells eight times as large, in r²SCAN at the lower cutoff, 61 barriers moved by 0.10 eV (root mean square; 12% of their mean), and most where the defect rearranges the film widely. Nine more had saddles whose filled level lay over r²SCAN's conduction edge or within 0.3 eV of it, and at least four of those ionised. Even with their electrons kept at the defect, the nine fell by 25% on average (17% in HSE06 at those structures), and two by over 75%. At the same structures, 31 r²SCAN barriers differed in VASP by 0.05 eV (root mean square; 6%). Against the RPA at the same structures, 36 barriers of defects with H were on average 12% lower in r²SCAN, and 7 to 8% in HSE06 and DD-PBE0, while HISS's scattered by 12%. For 24 of bare vacancies, the root mean square difference was 5% in HSE06 and DD-PBE0, 10% in r²SCAN and 14% in HISS.", "lab_check": "We found no measured barrier or rate that is known to be this defect's, so these values are unchecked. Models of films' anneals and transistors' drift that were built on like calculations have missed their tests against measurements.", "cell": {"atoms": "In24 Ga48 O108", "side_Å": 13.11, "film's_density_g/cm³": 5.82}, "site": "cell 7, site 105 (Ga3), an O that was chosen at random, apart from its cell's others", "charges": [{"charge": "+1", "start": {"vacant_O_site_in_the_perfect_film": {"its_metals_(and_how_many_O_each_has)": "Ga at 1.86 Å (5 O), Ga at 1.87 Å (4 O), Ga at 2.06 Å (5 O)", "Bader_charge_e": -1.33, "electron's_potential_energy_over_the_mean_at_O_eV": 0.11}, "hydrogen_is": "H on metal", "hydrogen": [{"nearest_O_Å": 2.686, "its_metals": "Ga at 1.55 Å (3 O)", "Bader_charge_e": -0.38}]}, "search": "48 relaxations at neighbouring places, 47 NEBs and 51 saddles", "ionising": "It can give electrons to the conduction band, as it becomes a hydroxyl. In r²SCAN the lowest such way found has its top 3.49 eV over the start. That is only an upper bound, and has no rate, since the band lies well over its true edge at this k-point.", "hops": [{"hop": "from H on metal to a hydroxyl", "saddles_on_the_way": 1, "H_moves_Å": [2.44], "film's_change": {"furthest_move": "O by 0.30 Å"}, "saddle": {"its_unstable_mode_moves_most": "H", "hydrogen": [{"nearest_O_Å": 1.231, "next_O_Å": 2.92, "between_those_O_Å": 3.2, "nearest_O's_metals": "Ga at 1.91 Å (4 O), Ga at 1.95 Å (4 O), In at 2.35 Å (6 O)", "Bader_charge_e": 0.23}], "atoms_within_3.5_Å_of_the_moving_H_xyz": "H 0.00 0.00 0.00; O -0.98 0.69 0.30; Ga 1.77 -0.40 -0.15; Ga 0.27 1.91 1.16; Ga -1.79 -0.58 1.47; O 1.57 1.13 2.18; O -0.90 -1.19 -2.53; O 2.54 1.15 -0.92; O 1.93 -1.36 -1.88; O -0.72 -0.32 2.92; O 0.44 3.03 -0.21; O -1.87 -2.40 1.19; In -3.03 1.64 -0.31", "imaginary_wavenumber_cm⁻¹": 1132}, "end": {"hydrogen_is": "a hydroxyl", "hydrogen": [{"nearest_O_Å": 0.992, "next_O_Å": 1.98, "between_those_O_Å": 2.91, "nearest_O's_metals": "Ga at 1.95 Å (4 O), Ga at 2.04 Å (4 O), In at 2.40 Å (6 O)", "Bader_charge_e": 0.63}], "trapped_electrons": {"of_the_highest_filled_level": "Ga with 3 O has 28% (and gains 0.80 e)"}}, "end_over_the_start_eV": {"r²SCAN": 0.9, "HSE06": 1.05, "DD-PBE0": 1.21, "HISS": 1.57}, "barrier_eV": {"r²SCAN": 1.29, "HSE06": 1.36, "DD-PBE0": 1.43, "HISS": 1.63, "HSE06, relaxed": 1.37}, "barrier's_range_across_methods": {"eV": 0.34, "percent_of_their_mean": 24}, "zero-point_change_eV": -0.09, "rates": {"100 °C": {"prefactor_THz": 240.0, "log10_of_the_rate_per_second": {"r²SCAN": -3.0, "HSE06": -4.0, "DD-PBE0": -4.9, "HISS": -7.6, "HSE06, relaxed": -4.1}, "range_in_decades": 4.7, "H's_rate_over_D's": 3.3}, "250 °C": {"prefactor_THz": 87.0, "log10_of_the_rate_per_second": {"r²SCAN": 1.6, "HSE06": 0.8, "DD-PBE0": 0.2, "HISS": -1.8, "HSE06, relaxed": 0.8}, "range_in_decades": 3.3, "H's_rate_over_D's": 2.2}, "400 °C": {"prefactor_THz": 57.0, "log10_of_the_rate_per_second": {"r²SCAN": 4.1, "HSE06": 3.5, "DD-PBE0": 3.1, "HISS": 1.5, "HSE06, relaxed": 3.5}, "range_in_decades": 2.6, "H's_rate_over_D's": 1.8}}, "notes": ["At the end, in r²SCAN, the highest filled level lies over the conduction edge or within 0.3 eV of it, so in a larger cell the band may take its electrons.", "At the end, relaxing in HSE06 led to another structure, with a move of 0.5 Å, so that has no value."]}, {"hop": "H moves among the metals", "saddles_on_the_way": 1, "H_moves_Å": [3.58], "film's_change": {"furthest_move": "Ga by 0.69 Å", "move_over_0.5_Å": "2 Ga and 2 O", "bonds_broken": "1 In–O and 1 Ga–O", "bonds_made": "2 Ga–O"}, "saddle": {"its_unstable_mode_moves_most": "H", "hydrogen": [{"nearest_O_Å": 2.379, "its_metals": "Ga at 1.62 Å (4 O)", "Bader_charge_e": -0.45}], "atoms_within_3.5_Å_of_the_moving_H_xyz": "H 0.00 0.00 0.00; Ga -0.23 0.68 1.46; O -0.68 -1.13 1.98; O 0.32 2.38 0.67; O 0.56 0.21 -2.64; Ga 1.74 -0.87 -1.90; Ga -1.98 -1.86 0.91; O -2.03 1.35 1.51; O 1.31 -2.41 -1.01; Ga -1.06 0.93 -2.60; O 3.06 0.15 -1.00; O 0.77 1.04 3.10; In -1.66 3.04 0.27", "imaginary_wavenumber_cm⁻¹": 114}, "end": {"hydrogen_is": "H on metal", "hydrogen": [{"nearest_O_Å": 2.517, "its_metals": "Ga at 1.56 Å (3 O)", "Bader_charge_e": -0.42}]}, "end_over_the_start_eV": {"r²SCAN": 0.58, "HSE06": 0.64, "DD-PBE0": 0.67, "HISS": 0.73, "HSE06, relaxed": 0.65}, "barrier_eV": {"r²SCAN": 1.55, "HSE06": 1.6, "DD-PBE0": 1.62, "HISS": 1.69, "HSE06, relaxed": 1.6}, "barrier's_range_across_methods": {"eV": 0.15, "percent_of_their_mean": 9}, "zero-point_change_eV": -0.05, "rates": {"100 °C": {"prefactor_THz": 79.0, "log10_of_the_rate_per_second": {"r²SCAN": -7.0, "HSE06": -7.7, "DD-PBE0": -8.0, "HISS": -8.9, "HSE06, relaxed": -7.7}, "range_in_decades": 2.0, "H's_rate_over_D's": 1.3}, "250 °C": {"prefactor_THz": 63.0, "log10_of_the_rate_per_second": {"r²SCAN": -1.1, "HSE06": -1.6, "DD-PBE0": -1.8, "HISS": -2.5, "HSE06, relaxed": -1.6}, "range_in_decades": 1.4, "H's_rate_over_D's": 1.2}, "400 °C": {"prefactor_THz": 57.0, "log10_of_the_rate_per_second": {"r²SCAN": 2.2, "HSE06": 1.8, "DD-PBE0": 1.6, "HISS": 1.1, "HSE06, relaxed": 1.8}, "range_in_decades": 1.1, "H's_rate_over_D's": 1.2}}}, {"hop": "from H on metal to a hydroxyl", "saddles_on_the_way": 4, "H_moves_Å": [2.2], "film's_change": {"furthest_move": "Ga by 2.59 Å", "move_over_0.5_Å": "2 Ga, 2 In and 2 O", "bonds_broken": "3 In–O and 3 Ga–O", "bonds_made": "1 In–O and 4 Ga–O"}, "saddle": {"its_unstable_mode_moves_most": "H", "hydrogen": [{"nearest_O_Å": 1.335, "next_O_Å": 2.63, "between_those_O_Å": 2.74, "nearest_O's_metals": "Ga at 1.88 Å (4 O), In at 2.12 Å (6 O), In at 2.30 Å (6 O)", "its_metals": "Ga at 1.68 Å (3 O)", "Bader_charge_e": 0.12}], "atoms_within_3.5_Å_of_the_moving_H_xyz": "H 0.00 0.00 0.00; O 0.07 1.11 0.74; Ga 0.39 -0.48 -1.57; Ga -1.22 1.95 -0.33; O -2.18 -0.30 1.44; O 2.01 -1.68 -0.94; O 1.02 1.09 -2.38; O -2.40 0.83 -1.20; Ga -1.04 -1.58 2.13; O 0.60 -2.34 1.62; In 1.90 2.15 0.98; O 2.87 0.23 1.13; Ga -3.06 -0.58 -0.17; In -1.21 1.35 2.64; Ga 1.18 -3.26 0.00", "imaginary_wavenumber_cm⁻¹": 1134}, "end": {"hydrogen_is": "a hydroxyl", "hydrogen": [{"nearest_O_Å": 0.979, "next_O_Å": 2.58, "between_those_O_Å": 2.86, "nearest_O's_metals": "Ga at 1.92 Å (4 O), In at 2.15 Å (6 O), In at 2.42 Å (6 O)", "Bader_charge_e": 0.57}], "trapped_electrons": {"of_the_highest_filled_level": "Ga with 3 O has 36% (and gains 1.05 e)"}}, "end_over_the_start_eV": {"r²SCAN": 1.2, "HSE06": 1.18, "DD-PBE0": 1.24, "HISS": 1.49, "HSE06, relaxed": 1.17}, "barrier_eV": {"r²SCAN": 1.61, "HSE06": 1.66, "DD-PBE0": 1.72, "HISS": 1.94, "HSE06, relaxed": 1.66}, "barrier's_range_across_methods": {"eV": 0.33, "percent_of_their_mean": 19}, "zero-point_change_eV": -0.08, "rates": {"100 °C": {"prefactor_THz": 140.0, "log10_of_the_rate_per_second": {"r²SCAN": -7.6, "HSE06": -8.3, "DD-PBE0": -9.1, "HISS": -12.1, "HSE06, relaxed": -8.3}, "range_in_decades": 4.5, "H's_rate_over_D's": 3.2}, "250 °C": {"prefactor_THz": 53.0, "log10_of_the_rate_per_second": {"r²SCAN": -1.8, "HSE06": -2.3, "DD-PBE0": -2.8, "HISS": -5.0, "HSE06, relaxed": -2.2}, "range_in_decades": 3.2, "H's_rate_over_D's": 2.1}, "400 °C": {"prefactor_THz": 36.0, "log10_of_the_rate_per_second": {"r²SCAN": 1.5, "HSE06": 1.1, "DD-PBE0": 0.7, "HISS": -1.0, "HSE06, relaxed": 1.1}, "range_in_decades": 2.5, "H's_rate_over_D's": 1.8}}}], "notes": ["The search ended while the defect was still finding lower forms, so few of this one's hops were tried."]}], "note_on_the_runs": "A run of rough relaxations has up to four, with the time of all and the steps of the longest.", "run_times": ["rough r²SCAN relaxations of a search, in our DFT code, 15 runs (180 atoms): 690 to 1,354 s each on 4 vCPUs (AMD EPYC, AMD EPYC 9755, Intel Xeon).", "rough r²SCAN bands, with their saddles and descents, in our DFT code, 33 runs (180 atoms): 239 to 5,006 s each on 4 vCPUs (AMD EPYC, Intel Xeon).", "rough r²SCAN bands, with their saddles and descents, in our DFT code, 14 runs (180 atoms): 139 to 1,552 s each on 8 vCPUs (AMD EPYC 9755).", "r²SCAN saddle search and single point, in our DFT code, 4 runs (180 atoms): 419 to 464 s each on 8 vCPUs (AMD EPYC 9755).", "single points in HSE06, DD-PBE0, HISS, with the search for lower states, in our DFT code, 6 runs (180 atoms): 40 to 113 s each on one H100.", "HSE06 saddle search and single point, in our DFT code, 3 runs (180 atoms): 29 to 31 s each on one H100.", "r²SCAN relaxation and single point, in our DFT code, 3 runs (180 atoms): 171 to 866 s each on 8 vCPUs (AMD EPYC, AMD EPYC 9755).", "HSE06 relaxation and single point, in our DFT code, 3 runs (180 atoms): 25 to 36 s each on one H100.", "the whole cell's rough r²SCAN force constants, by finite differences, in our DFT code, 4 runs (180 atoms): 208 to 234 s each on one H100."]}